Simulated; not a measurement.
{"formula": "Ra2GdTaO6", "space_group": "Fm-3m", "property": "effective masses", "method": {"name": "r²SCAN without spin–orbit coupling or phonons, as the bare bands' conductivity masses, averaged over each edge's carriers at 300 K", "program": "The DFT code and BoltzTraP2 26.3.1", "known_error": "We have no test on magnets, whose masses depend strongly on the functional."}, "notes": ["The distance to the next band is the least at one k-point, among the states within 0.1 eV of the edge.", "A density-of-states mass is that of one band with both spins which would hold as many carriers.", "Spin–orbit coupling on its heavy atoms can change the masses markedly.", "The moments are held in their order, which a real crystal may have lost at 300 K. Another order, even of nearly the same energy, can halve or double a heavy mass.", "The remaining notes are on the crystal's structure and ground state.", "Nearly all the compounds of Ra from which the hull is built are copies of like elements' compounds, so a missing competing phase is likelier than usual.", "In a wide-gap oxide of Ti, V, Nb, Ta, Mo or W, the gap in r²SCAN is typically 0 to 15% below the measured edge of absorption, by our tests.", "With spin–orbit coupling a gap in r²SCAN is usually too narrow, so it needn't be nearer the real one than the gap without.", "r²SCAN can choose the wrong magnetic order, or give one to a crystal that really has none."], "caution": "Some of these results are doubtful; see the notes after them.", "structure": {"cell": {"a": 8.595}, "sites": [["Ra", "8c", 0.25, 0.25, 0.25], ["Gd", "4a", 0, 0, 0], ["Ta", "4b", 0.5, 0.5, 0.5], ["O", "24e", 0.2669, 0, 0]], "relaxed_in": "r²SCAN", "starting_structure": "a guess, made by putting other elements into another crystal's structure, with its cell estimated from like compounds, by learned potentials and a fit to DFT's volumes"}, "values": {"electron_mass_mₑ": 0.63, "electron_density_of_states_mass_mₑ": 2.9, "effective_density_of_conduction_states_at_300_K_per_cm3": 1.2e+20, "conduction_bottom_at": "X", "distance_to_the_next_conduction_band_of_its_spin_eV": 0.0, "distance_to_the_conduction_bottom_of_the_other_spin_eV": 0.21, "hole_mass_mₑ": 1.4, "hole_density_of_states_mass_mₑ": 3.2, "effective_density_of_valence_states_at_300_K_per_cm3": 1.4e+20, "valence_top_at": "Γ", "distance_to_the_next_valence_band_of_its_spin_eV": 0.0, "distance_to_the_valence_top_of_the_other_spin_eV": 0.11}, "ground_state": {"method": "r²SCAN", "program": "dft", "energy_above_hull_meV_per_atom": 0, "magnetic_order": "ferromagnetic", "kind_of_order_is_decided_in_this_method": false}, "notes_on_the_results": {"notes": ["Three bands of one spin meet at the valence top, to within 5 meV.", "HSE06 puts the conduction bottom at Γ, so the electrons' masses may differ from these.", "The remaining notes are on the crystal's structure and ground state.", "The magnetic order is undecided, since the lowest states are too close to rank with confidence.", "The gap depends on the order: in r²SCAN and on the same k-points, another state, with opposed spins and no net moment, has a gap that is 0.09 eV wider."]}, "run_times": {"this_property": ["r²SCAN single point with band energies, 2 runs (10 atoms, 6×6×6 k-mesh, spin-polarised): 14 s (bands at 2 k-points) and 21 s (bands at 20 k-points) on 4 vCPUs (AMD EPYC).", "r²SCAN single point with band energies, 5 runs (10 atoms, 6×6×6 k-mesh, spin-polarised): from 19 s (bands at 104 k-points) to 38 s (bands at 320 k-points) on 16 vCPUs (Intel Xeon), summing to 2.6 min.", "BoltzTraP2, band interpolation and Boltzmann transport (10 atoms, 18 bands, 582 irreducible k-points): 29 s on 4 vCPUs (AMD EPYC).", "Together these used 46 vCPU-minutes."]}}